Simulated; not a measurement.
{"formula": "AuGeP", "space_group": "R3m", "property": "elastic stiffness", "method": {"name": "r²SCAN, from the stresses under strains of about 1% with the atoms relaxed, at 0 K", "program": "dft", "known_error": "In our tests of r²SCAN on semiconductors and insulators without moments, the bulk modulus was typically 6% from the measured one (167 crystals), and the shear modulus 4%, mostly too high (57)."}, "notes": ["The constants are the independent ones, in Voigt's notation, with x along a and y in the plane of a and b.", "The first three moduli are a polycrystal's, as Hill's means of Reuss's and Voigt's bounds, and they give the sound speeds and the Debye temperature. The hydrostatic bulk modulus is a single crystal's, in the limit of zero pressure. The minimum conductivity is Cahill's estimate of what vibrations alone would carry in the same solid fully disordered, at high temperature, and isn't the crystal's.", "An elastically stable crystal can still have unstable vibrations.", "The values leave out spin–orbit coupling.", "The remaining notes are on the crystal's structure and ground state.", "With spin–orbit coupling a gap in r²SCAN is usually too narrow, so it needn't be nearer the real one than the gap without."], "caution": "Some of these results are doubtful; see the notes after them.", "structure": {"cell": {"a": 3.599, "c": 17.493}, "sites": [["Au", "3a", 0, 0, 0], ["Ge", "3a", 0, 0, 0.1384], ["P", "3a", 0, 0, 0.8667]], "relaxed_in": "r²SCAN", "starting_structure": "a guess, made by putting other elements into another crystal's structure, and relaxing or resizing it with learned potentials"}, "values": {"bulk_modulus_GPa": 76.9, "shear_modulus_GPa": 37.2, "young_modulus_GPa": 96.1, "poisson_ratio": 0.29, "elastically_stable": true, "elastic_constants_GPa": {"C11": 116, "C12": 26.1, "C13": 38.2, "C33": 339, "C44": 16.3, "C14": 2.4}, "density_g_per_cm3": 7.63, "hydrostatic_bulk_modulus_GPa": 67.7, "bulk_modulus_bounds_GPa": [67.7, 86.1], "shear_modulus_bounds_GPa": [27.8, 46.6], "universal_anisotropy_index": 3.7, "bulk_over_shear_modulus": 2.07, "young_moduli_along_x_y_z_GPa": [107, 107, 318], "linear_compressibilities_along_x_y_z_per_TPa": [6.66, 6.66, 1.45], "longitudinal_sound_speed_km_per_s": 4.07, "transverse_sound_speed_km_per_s": 2.21, "mean_sound_speed_km_per_s": 2.46, "debye_temperature_K": 263, "minimum_lattice_thermal_conductivity_W_per_m_K": 0.61}, "ground_state": {"method": "r²SCAN", "program": "dft", "energy_above_hull_meV_per_atom": 52, "magnetic_order": "none"}, "notes_on_the_results": {"notes": ["The crystal is so anisotropic that its polycrystal's shear modulus, and what follows from that, is only a rough guide.", "The remaining notes are on the crystal's structure and ground state.", "The crystal lies 52 meV per atom above another structure of this formula, one from our own calculations in space group Cc.", "At its size, the gap in r²SCAN is typically 20 to 40% too narrow, by our tests, and can be under half the real one."]}, "run_times": {"this_property": ["r²SCAN relaxation in a fixed cell for the elastic constants, 4 runs (3 atoms, 256 k-points): from 10 s (3 steps) to 19 s (4 steps) on 4 vCPUs (Intel Xeon), summing to 53 s."]}}